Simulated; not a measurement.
{"series": "Thermal ALD from Mo(N(CH3)2)4 and O3", "what_changes": "the film or its face", "about": "These values are gathered from the members' own records, and the series may have further members that aren't given here. A pair of members is compared in the methods that have both. The methods disagree on it if two put it in opposite orders, each by more than any stated margin, and it's otherwise too close to tell if one is within that margin. Signs are counted likewise. A percentage is null where the mean size is within the margin. Agreement between methods doesn't show that they're right.", "quantities": [{"quantity": "the lowest temperature at which the film grows, limited or not, in K", "methods_and_checks": ["Our own mean-field simulations of thermal ALD on one face of the film, every 25 °C from 50 to 650 °C, with rate constants from plane-wave DFT: rev-vdW-DF2's structures and vibrations, and each functional's single points. Doses are 10 Pa of the precursor for 2 s and 100 Pa of each co-reactant for 10 s. optB88-vdW is close kin to rev-vdW-DF2, and RPBE has no dispersion, which can give a molecule a false barrier to landing. The model has only the film's own surface and buries free carbon only where a quantity says so, so it can miss the decomposition that ends a real window. It assumes that by-products never return, so that an uphill cycle can run, that a dose of Si or B limits itself, and that just one layer of a compound film can react in a cycle, and mixes freely. It also assumes that H and a co-reactant's own species don't crowd the precursor's, though in DFT's layers they do. Many windows rest on that, so a note gives rev-vdW-DF2's value with shared crowding where it differs. Each cycle has its own list of steps, whose choice can change a carbon-bearing precursor's growth hundreds of times, and decide whether there is any. A full layer can jam, since a step's products need their whole size in it, which can give a false lack of growth. Growth can be very sensitive to those sizes: making one residue 7% smaller cut one cycle's a hundredfold, and giving fragments that differ only in H their own sizes, in place of one, moved some onsets by over 200 K, in several functionals alike. Growth counts as the film's where it's near its composition, the precursor doesn't go on depositing with its residues, and no one foreign solid stays favoured, with over one atom a nm² of its foreign elements on the face, through all the doses (in unlimited growth, the precursor's) of the last cycle, or of most of the last ones where they swing. One usually is after some dose, so a real film may be impure. Growth doesn't count as self-limited where a longer dose of the precursor, or of a co-reactant with Al or Zn, was found to raise the deposit steeply, to several layers. All four functionals put every checked deposition from a halide, a carbonyl or RuO4 too far uphill, by about half of its enthalpy's mean size, so a lack of growth, or etching, may be false even where they agree. This model missed our pass mark against published processes (70% of each outcome right, and temperatures within 50 K, better than guessing their median and 75% in order). So did an earlier version, whose cases guided its changes. It ran at its own doses, on flat faces, and is fitted to no case, but wasn't built blind to any. Growth counted, self-limited or not, at any temperature that the paper tried, unless one foreign solid stayed favoured. The figures are rev-vdW-DF2's. Its new cases are too few for a pass. Of 6 processes that grew the metal, it grew it in 3, but all of those are just old cases with one more dose. In 6 that grew an oxide or a nitride, it grew no metal, but nothing else either. For 7 precursors, its temperatures of decomposition were a mean 219 K from the published ones (42% of the absolute temperature; +162 K with its sign), or 120 K (23%; +40 K) if their carbon can become graphite, against 85 K for guessing their median. Many of the published ones are only upper bounds, and one is disputed. On the old cases, which are no test of the changes, it grew the metal in 19 of the 24 that did (RPBE in 4, and rev-vdW-DF2 in 2 if every adsorbate crowds every other), and wrongly in 3 of the 11 that didn't. It was off by 78 K (16%; +58 K) in 18 lowest reported temperatures of growth, against 47 K for guessing, and by 267 K (50%; +255 K) in 8 of decomposition, or 126 K (24%; +37 K) with graphite, against 86 K. Temperatures outside 50 to 650 °C count as those ends, and without graphite 9 of the 15 precursors didn't decompose below 650 °C. Most of the processes that grew the metal burn the ligands of Ru, Rh or Ir, and none confirms the model's growth from a chloride, or of a silicide or an aluminide. The model also missed our pass mark on published processes for Co, Cu, Ni, Pt, W and four nitrides, with no silicide or aluminide among them. They were listed beforehand, but the model was then changed after runs on closely related cycles, and a few weren't calculated. In rev-vdW-DF2 it grew the metal in 13 of 15 that did (7 if every adsorbate crowds every other, and 4 in RPBE), though two of those were only a Cu precursor's own decomposition. The count stayed at 13 until more of nitrogen's steps were added, which made it 14, but that came after these results had been seen, so the gain is no test. It grew the metal in just 2 of 12 more that had been set aside as poorer tests. It grew a conducting nitride in 2 of 10 that did, and only from 450 °C. Of 28 that gave an oxide, another nitride or nothing, it wrongly grew the conductor in 11 (4 with that crowding), and nothing in 14. With O₂ or O₃ as the only co-reactant, all 12 processes of Co, Cu, Ni and W really gave oxides, but it gave the metal in 7. It was off by a mean 122 K (23% of the absolute temperature; +89 K with its sign) in 11 lowest reported temperatures of growth, most of all on the nitrides, against 79 K for guessing their median. In 11 temperatures of decomposition, many only bounds and none on Cu or Ni, it was off by 264 K (51%; +264 K), or 135 K (26%; +84 K) with graphite, against 66 K. Those figures count as 650 °C the 2 that didn't grow below that, and the 7 that didn't decompose (1 with graphite)."], "members": [{"member": "Mo(110)", "note": "None up to 923 K in RPBE. With shared crowding, none. The cycles already deposit from 673 K in rev-vdW-DF2 (solid MoO2) and 648 K in optB88-vdW (solid MoO2), and only the favouring of that solid keeps this from counting. How much of it would form wasn't calculated. With O2 or O3 alone, all 12 checked published processes of Co, Cu, Ni and W gave oxides, which can't grow in these cycles, so the growth of metallic Mo is probably false. The precursor's carbon has no sink in the model's main runs, so any that stays shuts the face, and limits the growth by assumption. A lack of deposition by the precursor alone, or a window's upper end, is therefore no sign that it's stable. In the other limit, if its carbon can also become graphite with no barrier, which may be too easy, the precursor alone first goes on depositing at 525 °C in rev-vdW-DF2. Only bare C atoms and chains become graphite, so any other fragments can jam the face, and delay that by over 100 K. Near or below the simulated amounts of O*, DFT's layers rebuild the face or react, so their saturation is unsure, and a real face may go on reacting.", "rev-vdW-DF2": 698.0, "r²SCAN+rVV10": 798.0, "optB88-vdW": 698.0}, {"member": "Mo(111)", "note": "None up to 923 K in RPBE. With shared crowding, none. The cycles already deposit from 573 K in rev-vdW-DF2 (solid MoO2), 623 K in r²SCAN+rVV10 (solid MoO2) and 598 K in optB88-vdW (solid MoO2), and only the favouring of that solid keeps this from counting. How much of it would form wasn't calculated. At 375 °C rev-vdW-DF2 favours solid MoC after Mo(N(CH3)2)4, by 0.30 eV an atom; and MoO2 after O3, by 1.54 eV an atom. The model keeps such atoms on top, for another dose to remove, so a real film may be less pure, or that solid. With O2 or O3 alone, all 12 checked published processes of Co, Cu, Ni and W gave oxides, which can't grow in these cycles, so the growth of metallic Mo is probably false. The precursor's carbon has no sink in the model's main runs, so any that stays shuts the face, and limits the growth by assumption. A lack of deposition by the precursor alone, or a window's upper end, is therefore no sign that it's stable. In the other limit, if its carbon can also become graphite with no barrier, which may be too easy, the precursor alone first goes on depositing at 225 °C in rev-vdW-DF2. Only bare C atoms and chains become graphite, so any other fragments can jam the face, and delay that by over 100 K. MoO3 leaves as fast as its vapour pressure in the model allows at 625 to 650 °C in rev-vdW-DF2; 350 to 375 °C in RPBE. That rate is an upper bound, and the pressure can be several powers of ten off, so any etching, onset or end of growth there is unsure. Up to 400 °C the film is etched as MoO3 in only some functionals (350 to 400 °C in RPBE), so that may be their error. At 350 °C that gas's vapour pressure is about 1e-16 Pa in rev-vdW-DF2, 1e-20 Pa in r²SCAN+rVV10, 1e-17 Pa in optB88-vdW and 1e-5 Pa in RPBE. Near or below the simulated amounts of N* and O*, DFT's layers rebuild the face or react, so their saturation is unsure, and a real face may go on reacting.", "rev-vdW-DF2": 623.0, "r²SCAN+rVV10": 673.0, "optB88-vdW": 648.0}, {"member": "Mo(321)", "note": "None up to 923 K in RPBE. With shared crowding, none. The cycles already deposit from 623 K in r²SCAN+rVV10 (solid MoO2), 623 K in optB88-vdW (solid MoO2) and 823 K in RPBE (solid Mo4O11), and only the favouring of that solid keeps this from counting. How much of it would form wasn't calculated. At 375 °C rev-vdW-DF2 favours solid MoC after Mo(N(CH3)2)4, by 0.31 eV an atom; and MoO2 after O3, by 1.68 eV an atom. The model keeps such atoms on top, for another dose to remove, so a real film may be less pure, or that solid. With O2 or O3 alone, all 12 checked published processes of Co, Cu, Ni and W gave oxides, which can't grow in these cycles, so the growth of metallic Mo is probably false. In the model all sites are alike, and each fragment and top has the best place that was found, so on this face every site can act as the step's edge, and the terraces have no paths of their own. The precursor's carbon has no sink in the model's main runs, so any that stays shuts the face, and limits the growth by assumption. A lack of deposition by the precursor alone, or a window's upper end, is therefore no sign that it's stable. In the other limit, if its carbon can also become graphite with no barrier, which may be too easy, the precursor alone first goes on depositing at 300 °C in rev-vdW-DF2. Only bare C atoms and chains become graphite, so any other fragments can jam the face, and delay that by over 100 K. Near or below the simulated amounts of C* and O*, DFT's layers rebuild the face or react, so their saturation is unsure, and a real face may go on reacting.", "rev-vdW-DF2": 623.0, "r²SCAN+rVV10": 673.0, "optB88-vdW": 648.0}], "agreement": {"margin": 25.0, "all methods": {"on_each_member's_sign": {"agree": 3, "disagree": 0}, "on_each_pair's_order": {"agree": 2, "disagree": 0, "too_close_to_tell": 1}}, "r²SCAN+rVV10 against rev-vdW-DF2": {"on_each_member's_sign": {"agree": 3, "disagree": 0}, "on_each_pair's_order": {"agree": 2, "disagree": 0, "too_close_to_tell": 1}, "mean_difference": 66.7, "mean_absolute_difference_as_percent_of_the_mean_size": 10.3, "mean_absolute_difference_in_changes_between_members_as_percent_of_their_mean_size": 66.7}, "optB88-vdW against rev-vdW-DF2": {"on_each_member's_sign": {"agree": 3, "disagree": 0}, "on_each_pair's_order": {"agree": 2, "disagree": 0, "too_close_to_tell": 1}, "mean_difference": 16.7, "mean_absolute_difference_as_percent_of_the_mean_size": 2.6, "mean_absolute_difference_in_changes_between_members_as_percent_of_their_mean_size": 33.3}}}, {"quantity": "the lowest temperature at which one dose of the precursor by itself leaves a C atom a nm² in broken ligands, in K", "methods_and_checks": ["Our own mean-field simulations of thermal ALD on one face of the film, every 25 °C from 50 to 650 °C, with rate constants from plane-wave DFT: rev-vdW-DF2's structures and vibrations, and each functional's single points. Doses are 10 Pa of the precursor for 2 s and 100 Pa of each co-reactant for 10 s. optB88-vdW is close kin to rev-vdW-DF2, and RPBE has no dispersion, which can give a molecule a false barrier to landing. The model has only the film's own surface and buries free carbon only where a quantity says so, so it can miss the decomposition that ends a real window. It assumes that by-products never return, so that an uphill cycle can run, that a dose of Si or B limits itself, and that just one layer of a compound film can react in a cycle, and mixes freely. It also assumes that H and a co-reactant's own species don't crowd the precursor's, though in DFT's layers they do. Many windows rest on that, so a note gives rev-vdW-DF2's value with shared crowding where it differs. Each cycle has its own list of steps, whose choice can change a carbon-bearing precursor's growth hundreds of times, and decide whether there is any. A full layer can jam, since a step's products need their whole size in it, which can give a false lack of growth. Growth can be very sensitive to those sizes: making one residue 7% smaller cut one cycle's a hundredfold, and giving fragments that differ only in H their own sizes, in place of one, moved some onsets by over 200 K, in several functionals alike. Growth counts as the film's where it's near its composition, the precursor doesn't go on depositing with its residues, and no one foreign solid stays favoured, with over one atom a nm² of its foreign elements on the face, through all the doses (in unlimited growth, the precursor's) of the last cycle, or of most of the last ones where they swing. One usually is after some dose, so a real film may be impure. Growth doesn't count as self-limited where a longer dose of the precursor, or of a co-reactant with Al or Zn, was found to raise the deposit steeply, to several layers. All four functionals put every checked deposition from a halide, a carbonyl or RuO4 too far uphill, by about half of its enthalpy's mean size, so a lack of growth, or etching, may be false even where they agree. This model missed our pass mark against published processes (70% of each outcome right, and temperatures within 50 K, better than guessing their median and 75% in order). So did an earlier version, whose cases guided its changes. It ran at its own doses, on flat faces, and is fitted to no case, but wasn't built blind to any. Growth counted, self-limited or not, at any temperature that the paper tried, unless one foreign solid stayed favoured. The figures are rev-vdW-DF2's. Its new cases are too few for a pass. Of 6 processes that grew the metal, it grew it in 3, but all of those are just old cases with one more dose. In 6 that grew an oxide or a nitride, it grew no metal, but nothing else either. For 7 precursors, its temperatures of decomposition were a mean 219 K from the published ones (42% of the absolute temperature; +162 K with its sign), or 120 K (23%; +40 K) if their carbon can become graphite, against 85 K for guessing their median. Many of the published ones are only upper bounds, and one is disputed. On the old cases, which are no test of the changes, it grew the metal in 19 of the 24 that did (RPBE in 4, and rev-vdW-DF2 in 2 if every adsorbate crowds every other), and wrongly in 3 of the 11 that didn't. It was off by 78 K (16%; +58 K) in 18 lowest reported temperatures of growth, against 47 K for guessing, and by 267 K (50%; +255 K) in 8 of decomposition, or 126 K (24%; +37 K) with graphite, against 86 K. Temperatures outside 50 to 650 °C count as those ends, and without graphite 9 of the 15 precursors didn't decompose below 650 °C. Most of the processes that grew the metal burn the ligands of Ru, Rh or Ir, and none confirms the model's growth from a chloride, or of a silicide or an aluminide. The model also missed our pass mark on published processes for Co, Cu, Ni, Pt, W and four nitrides, with no silicide or aluminide among them. They were listed beforehand, but the model was then changed after runs on closely related cycles, and a few weren't calculated. In rev-vdW-DF2 it grew the metal in 13 of 15 that did (7 if every adsorbate crowds every other, and 4 in RPBE), though two of those were only a Cu precursor's own decomposition. The count stayed at 13 until more of nitrogen's steps were added, which made it 14, but that came after these results had been seen, so the gain is no test. It grew the metal in just 2 of 12 more that had been set aside as poorer tests. It grew a conducting nitride in 2 of 10 that did, and only from 450 °C. Of 28 that gave an oxide, another nitride or nothing, it wrongly grew the conductor in 11 (4 with that crowding), and nothing in 14. With O₂ or O₃ as the only co-reactant, all 12 processes of Co, Cu, Ni and W really gave oxides, but it gave the metal in 7. It was off by a mean 122 K (23% of the absolute temperature; +89 K with its sign) in 11 lowest reported temperatures of growth, most of all on the nitrides, against 79 K for guessing their median. In 11 temperatures of decomposition, many only bounds and none on Cu or Ni, it was off by 264 K (51%; +264 K), or 135 K (26%; +84 K) with graphite, against 66 K. Those figures count as 650 °C the 2 that didn't grow below that, and the 7 that didn't decompose (1 with graphite)."], "members": [{"member": "Mo(110)", "note": "Perhaps lower in rev-vdW-DF2, r²SCAN+rVV10, optB88-vdW and RPBE. The precursor's carbon has no sink in the model's main runs, so any that stays shuts the face, and limits the growth by assumption. A lack of deposition by the precursor alone, or a window's upper end, is therefore no sign that it's stable. In the other limit, if its carbon can also become graphite with no barrier, which may be too easy, the precursor alone first goes on depositing at 525 °C in rev-vdW-DF2. Only bare C atoms and chains become graphite, so any other fragments can jam the face, and delay that by over 100 K.", "rev-vdW-DF2": 323.0, "r²SCAN+rVV10": 323.0, "optB88-vdW": 323.0, "RPBE": 323.0}, {"member": "Mo(111)", "note": "Perhaps lower in rev-vdW-DF2, r²SCAN+rVV10, optB88-vdW and RPBE. The precursor's carbon has no sink in the model's main runs, so any that stays shuts the face, and limits the growth by assumption. A lack of deposition by the precursor alone, or a window's upper end, is therefore no sign that it's stable. In the other limit, if its carbon can also become graphite with no barrier, which may be too easy, the precursor alone first goes on depositing at 225 °C in rev-vdW-DF2. Only bare C atoms and chains become graphite, so any other fragments can jam the face, and delay that by over 100 K. Near or below the simulated amounts of N*, DFT's layers rebuild the face or react, so their saturation is unsure, and a real face may go on reacting.", "rev-vdW-DF2": 323.0, "r²SCAN+rVV10": 323.0, "optB88-vdW": 323.0, "RPBE": 323.0}, {"member": "Mo(321)", "note": "Perhaps lower in rev-vdW-DF2, r²SCAN+rVV10, optB88-vdW and RPBE. In the model all sites are alike, and each fragment and top has the best place that was found, so on this face every site can act as the step's edge, and the terraces have no paths of their own. The precursor's carbon has no sink in the model's main runs, so any that stays shuts the face, and limits the growth by assumption. A lack of deposition by the precursor alone, or a window's upper end, is therefore no sign that it's stable. In the other limit, if its carbon can also become graphite with no barrier, which may be too easy, the precursor alone first goes on depositing at 300 °C in rev-vdW-DF2. Only bare C atoms and chains become graphite, so any other fragments can jam the face, and delay that by over 100 K. Near or below the simulated amounts of C*, DFT's layers rebuild the face or react, so their saturation is unsure, and a real face may go on reacting.", "rev-vdW-DF2": 323.0, "r²SCAN+rVV10": 323.0, "optB88-vdW": 323.0, "RPBE": 323.0}], "agreement": {"margin": 25.0, "all methods but RPBE": {"on_each_member's_sign": {"agree": 3, "disagree": 0}, "on_each_pair's_order": {"agree": 0, "disagree": 0, "too_close_to_tell": 3}}, "all methods": {"on_each_member's_sign": {"agree": 3, "disagree": 0}, "on_each_pair's_order": {"agree": 0, "disagree": 0, "too_close_to_tell": 3}}, "r²SCAN+rVV10 against rev-vdW-DF2": {"on_each_member's_sign": {"agree": 3, "disagree": 0}, "on_each_pair's_order": {"agree": 0, "disagree": 0, "too_close_to_tell": 3}, "mean_difference": 0.0, "mean_absolute_difference_as_percent_of_the_mean_size": 0.0, "mean_absolute_difference_in_changes_between_members_as_percent_of_their_mean_size": null}, "optB88-vdW against rev-vdW-DF2": {"on_each_member's_sign": {"agree": 3, "disagree": 0}, "on_each_pair's_order": {"agree": 0, "disagree": 0, "too_close_to_tell": 3}, "mean_difference": 0.0, "mean_absolute_difference_as_percent_of_the_mean_size": 0.0, "mean_absolute_difference_in_changes_between_members_as_percent_of_their_mean_size": null}, "RPBE against rev-vdW-DF2": {"on_each_member's_sign": {"agree": 3, "disagree": 0}, "on_each_pair's_order": {"agree": 0, "disagree": 0, "too_close_to_tell": 3}, "mean_difference": 0.0, "mean_absolute_difference_as_percent_of_the_mean_size": 0.0, "mean_absolute_difference_in_changes_between_members_as_percent_of_their_mean_size": null}}}, {"quantity": "the lowest temperature at which the precursor by itself goes on depositing if its carbon can also become graphite with no barrier, in K", "methods_and_checks": ["Our own mean-field simulations of thermal ALD on one face of the film, every 25 °C from 50 to 650 °C, with rate constants from plane-wave DFT: rev-vdW-DF2's structures and vibrations, and each functional's single points. Doses are 10 Pa of the precursor for 2 s and 100 Pa of each co-reactant for 10 s. optB88-vdW is close kin to rev-vdW-DF2, and RPBE has no dispersion, which can give a molecule a false barrier to landing. The model has only the film's own surface and buries free carbon only where a quantity says so, so it can miss the decomposition that ends a real window. It assumes that by-products never return, so that an uphill cycle can run, that a dose of Si or B limits itself, and that just one layer of a compound film can react in a cycle, and mixes freely. It also assumes that H and a co-reactant's own species don't crowd the precursor's, though in DFT's layers they do. Many windows rest on that, so a note gives rev-vdW-DF2's value with shared crowding where it differs. Each cycle has its own list of steps, whose choice can change a carbon-bearing precursor's growth hundreds of times, and decide whether there is any. A full layer can jam, since a step's products need their whole size in it, which can give a false lack of growth. Growth can be very sensitive to those sizes: making one residue 7% smaller cut one cycle's a hundredfold, and giving fragments that differ only in H their own sizes, in place of one, moved some onsets by over 200 K, in several functionals alike. Growth counts as the film's where it's near its composition, the precursor doesn't go on depositing with its residues, and no one foreign solid stays favoured, with over one atom a nm² of its foreign elements on the face, through all the doses (in unlimited growth, the precursor's) of the last cycle, or of most of the last ones where they swing. One usually is after some dose, so a real film may be impure. Growth doesn't count as self-limited where a longer dose of the precursor, or of a co-reactant with Al or Zn, was found to raise the deposit steeply, to several layers. All four functionals put every checked deposition from a halide, a carbonyl or RuO4 too far uphill, by about half of its enthalpy's mean size, so a lack of growth, or etching, may be false even where they agree. This model missed our pass mark against published processes (70% of each outcome right, and temperatures within 50 K, better than guessing their median and 75% in order). So did an earlier version, whose cases guided its changes. It ran at its own doses, on flat faces, and is fitted to no case, but wasn't built blind to any. Growth counted, self-limited or not, at any temperature that the paper tried, unless one foreign solid stayed favoured. The figures are rev-vdW-DF2's. Its new cases are too few for a pass. Of 6 processes that grew the metal, it grew it in 3, but all of those are just old cases with one more dose. In 6 that grew an oxide or a nitride, it grew no metal, but nothing else either. For 7 precursors, its temperatures of decomposition were a mean 219 K from the published ones (42% of the absolute temperature; +162 K with its sign), or 120 K (23%; +40 K) if their carbon can become graphite, against 85 K for guessing their median. Many of the published ones are only upper bounds, and one is disputed. On the old cases, which are no test of the changes, it grew the metal in 19 of the 24 that did (RPBE in 4, and rev-vdW-DF2 in 2 if every adsorbate crowds every other), and wrongly in 3 of the 11 that didn't. It was off by 78 K (16%; +58 K) in 18 lowest reported temperatures of growth, against 47 K for guessing, and by 267 K (50%; +255 K) in 8 of decomposition, or 126 K (24%; +37 K) with graphite, against 86 K. Temperatures outside 50 to 650 °C count as those ends, and without graphite 9 of the 15 precursors didn't decompose below 650 °C. Most of the processes that grew the metal burn the ligands of Ru, Rh or Ir, and none confirms the model's growth from a chloride, or of a silicide or an aluminide. The model also missed our pass mark on published processes for Co, Cu, Ni, Pt, W and four nitrides, with no silicide or aluminide among them. They were listed beforehand, but the model was then changed after runs on closely related cycles, and a few weren't calculated. In rev-vdW-DF2 it grew the metal in 13 of 15 that did (7 if every adsorbate crowds every other, and 4 in RPBE), though two of those were only a Cu precursor's own decomposition. The count stayed at 13 until more of nitrogen's steps were added, which made it 14, but that came after these results had been seen, so the gain is no test. It grew the metal in just 2 of 12 more that had been set aside as poorer tests. It grew a conducting nitride in 2 of 10 that did, and only from 450 °C. Of 28 that gave an oxide, another nitride or nothing, it wrongly grew the conductor in 11 (4 with that crowding), and nothing in 14. With O₂ or O₃ as the only co-reactant, all 12 processes of Co, Cu, Ni and W really gave oxides, but it gave the metal in 7. It was off by a mean 122 K (23% of the absolute temperature; +89 K with its sign) in 11 lowest reported temperatures of growth, most of all on the nitrides, against 79 K for guessing their median. In 11 temperatures of decomposition, many only bounds and none on Cu or Ni, it was off by 264 K (51%; +264 K), or 135 K (26%; +84 K) with graphite, against 66 K. Those figures count as 650 °C the 2 that didn't grow below that, and the 7 that didn't decompose (1 with graphite)."], "members": [{"member": "Mo(110)", "note": "No temperature can be given in RPBE. The precursor's carbon has no sink in the model's main runs, so any that stays shuts the face, and limits the growth by assumption. A lack of deposition by the precursor alone, or a window's upper end, is therefore no sign that it's stable. In the other limit, if its carbon can also become graphite with no barrier, which may be too easy, the precursor alone first goes on depositing at 525 °C in rev-vdW-DF2. Only bare C atoms and chains become graphite, so any other fragments can jam the face, and delay that by over 100 K.", "rev-vdW-DF2": 798.0, "r²SCAN+rVV10": 848.0, "optB88-vdW": 798.0}, {"member": "Mo(111)", "note": "No temperature can be given in RPBE. Perhaps lower in optB88-vdW. With shared crowding, 323 K. The precursor's carbon has no sink in the model's main runs, so any that stays shuts the face, and limits the growth by assumption. A lack of deposition by the precursor alone, or a window's upper end, is therefore no sign that it's stable. In the other limit, if its carbon can also become graphite with no barrier, which may be too easy, the precursor alone first goes on depositing at 225 °C in rev-vdW-DF2. Only bare C atoms and chains become graphite, so any other fragments can jam the face, and delay that by over 100 K. Near or below the simulated amounts of N*, DFT's layers rebuild the face or react, so their saturation is unsure, and a real face may go on reacting.", "rev-vdW-DF2": 498.0, "r²SCAN+rVV10": 523.0, "optB88-vdW": 323.0}, {"member": "Mo(321)", "note": "No temperature can be given in RPBE. With shared crowding, 323 K. In the model all sites are alike, and each fragment and top has the best place that was found, so on this face every site can act as the step's edge, and the terraces have no paths of their own. The precursor's carbon has no sink in the model's main runs, so any that stays shuts the face, and limits the growth by assumption. A lack of deposition by the precursor alone, or a window's upper end, is therefore no sign that it's stable. In the other limit, if its carbon can also become graphite with no barrier, which may be too easy, the precursor alone first goes on depositing at 300 °C in rev-vdW-DF2. Only bare C atoms and chains become graphite, so any other fragments can jam the face, and delay that by over 100 K. Near or below the simulated amounts of C*, DFT's layers rebuild the face or react, so their saturation is unsure, and a real face may go on reacting.", "rev-vdW-DF2": 573.0, "r²SCAN+rVV10": 573.0, "optB88-vdW": 573.0}], "agreement": {"margin": 25.0, "all methods": {"on_each_member's_sign": {"agree": 3, "disagree": 0}, "on_each_pair's_order": {"agree": 3, "disagree": 0}}, "r²SCAN+rVV10 against rev-vdW-DF2": {"on_each_member's_sign": {"agree": 3, "disagree": 0}, "on_each_pair's_order": {"agree": 3, "disagree": 0}, "mean_difference": 25.0, "mean_absolute_difference_as_percent_of_the_mean_size": 4.0, "mean_absolute_difference_in_changes_between_members_as_percent_of_their_mean_size": 16.7}, "optB88-vdW against rev-vdW-DF2": {"on_each_member's_sign": {"agree": 3, "disagree": 0}, "on_each_pair's_order": {"agree": 3, "disagree": 0}, "mean_difference": -58.3, "mean_absolute_difference_as_percent_of_the_mean_size": 9.4, "mean_absolute_difference_in_changes_between_members_as_percent_of_their_mean_size": 58.3}}}, {"quantity": "the width of the film's window of self-limited growth up to 400 °C, in K (25 for each temperature in it)", "methods_and_checks": ["Our own mean-field simulations of thermal ALD on one face of the film, every 25 °C from 50 to 650 °C, with rate constants from plane-wave DFT: rev-vdW-DF2's structures and vibrations, and each functional's single points. Doses are 10 Pa of the precursor for 2 s and 100 Pa of each co-reactant for 10 s. optB88-vdW is close kin to rev-vdW-DF2, and RPBE has no dispersion, which can give a molecule a false barrier to landing. The model has only the film's own surface and buries free carbon only where a quantity says so, so it can miss the decomposition that ends a real window. It assumes that by-products never return, so that an uphill cycle can run, that a dose of Si or B limits itself, and that just one layer of a compound film can react in a cycle, and mixes freely. It also assumes that H and a co-reactant's own species don't crowd the precursor's, though in DFT's layers they do. Many windows rest on that, so a note gives rev-vdW-DF2's value with shared crowding where it differs. Each cycle has its own list of steps, whose choice can change a carbon-bearing precursor's growth hundreds of times, and decide whether there is any. A full layer can jam, since a step's products need their whole size in it, which can give a false lack of growth. Growth can be very sensitive to those sizes: making one residue 7% smaller cut one cycle's a hundredfold, and giving fragments that differ only in H their own sizes, in place of one, moved some onsets by over 200 K, in several functionals alike. Growth counts as the film's where it's near its composition, the precursor doesn't go on depositing with its residues, and no one foreign solid stays favoured, with over one atom a nm² of its foreign elements on the face, through all the doses (in unlimited growth, the precursor's) of the last cycle, or of most of the last ones where they swing. One usually is after some dose, so a real film may be impure. Growth doesn't count as self-limited where a longer dose of the precursor, or of a co-reactant with Al or Zn, was found to raise the deposit steeply, to several layers. All four functionals put every checked deposition from a halide, a carbonyl or RuO4 too far uphill, by about half of its enthalpy's mean size, so a lack of growth, or etching, may be false even where they agree. This model missed our pass mark against published processes (70% of each outcome right, and temperatures within 50 K, better than guessing their median and 75% in order). So did an earlier version, whose cases guided its changes. It ran at its own doses, on flat faces, and is fitted to no case, but wasn't built blind to any. Growth counted, self-limited or not, at any temperature that the paper tried, unless one foreign solid stayed favoured. The figures are rev-vdW-DF2's. Its new cases are too few for a pass. Of 6 processes that grew the metal, it grew it in 3, but all of those are just old cases with one more dose. In 6 that grew an oxide or a nitride, it grew no metal, but nothing else either. For 7 precursors, its temperatures of decomposition were a mean 219 K from the published ones (42% of the absolute temperature; +162 K with its sign), or 120 K (23%; +40 K) if their carbon can become graphite, against 85 K for guessing their median. Many of the published ones are only upper bounds, and one is disputed. On the old cases, which are no test of the changes, it grew the metal in 19 of the 24 that did (RPBE in 4, and rev-vdW-DF2 in 2 if every adsorbate crowds every other), and wrongly in 3 of the 11 that didn't. It was off by 78 K (16%; +58 K) in 18 lowest reported temperatures of growth, against 47 K for guessing, and by 267 K (50%; +255 K) in 8 of decomposition, or 126 K (24%; +37 K) with graphite, against 86 K. Temperatures outside 50 to 650 °C count as those ends, and without graphite 9 of the 15 precursors didn't decompose below 650 °C. Most of the processes that grew the metal burn the ligands of Ru, Rh or Ir, and none confirms the model's growth from a chloride, or of a silicide or an aluminide. The model also missed our pass mark on published processes for Co, Cu, Ni, Pt, W and four nitrides, with no silicide or aluminide among them. They were listed beforehand, but the model was then changed after runs on closely related cycles, and a few weren't calculated. In rev-vdW-DF2 it grew the metal in 13 of 15 that did (7 if every adsorbate crowds every other, and 4 in RPBE), though two of those were only a Cu precursor's own decomposition. The count stayed at 13 until more of nitrogen's steps were added, which made it 14, but that came after these results had been seen, so the gain is no test. It grew the metal in just 2 of 12 more that had been set aside as poorer tests. It grew a conducting nitride in 2 of 10 that did, and only from 450 °C. Of 28 that gave an oxide, another nitride or nothing, it wrongly grew the conductor in 11 (4 with that crowding), and nothing in 14. With O₂ or O₃ as the only co-reactant, all 12 processes of Co, Cu, Ni and W really gave oxides, but it gave the metal in 7. It was off by a mean 122 K (23% of the absolute temperature; +89 K with its sign) in 11 lowest reported temperatures of growth, most of all on the nitrides, against 79 K for guessing their median. In 11 temperatures of decomposition, many only bounds and none on Cu or Ni, it was off by 264 K (51%; +264 K), or 135 K (26%; +84 K) with graphite, against 66 K. Those figures count as 650 °C the 2 that didn't grow below that, and the 7 that didn't decompose (1 with graphite)."], "members": [{"member": "Mo(110)", "note": "With O2 or O3 alone, all 12 checked published processes of Co, Cu, Ni and W gave oxides, which can't grow in these cycles, so the growth of metallic Mo is probably false. The precursor's carbon has no sink in the model's main runs, so any that stays shuts the face, and limits the growth by assumption. A lack of deposition by the precursor alone, or a window's upper end, is therefore no sign that it's stable. In the other limit, if its carbon can also become graphite with no barrier, which may be too easy, the precursor alone first goes on depositing at 525 °C in rev-vdW-DF2. Only bare C atoms and chains become graphite, so any other fragments can jam the face, and delay that by over 100 K. Near or below the simulated amounts of O*, DFT's layers rebuild the face or react, so their saturation is unsure, and a real face may go on reacting.", "rev-vdW-DF2": 0.0, "r²SCAN+rVV10": 0.0, "optB88-vdW": 0.0, "RPBE": 0.0}, {"member": "Mo(111)", "note": "With shared crowding, 0 K. The precursor's own deposition leaves 0 K of rev-vdW-DF2's window if its carbon can also become graphite with no barrier. At 375 °C rev-vdW-DF2 favours solid MoC after Mo(N(CH3)2)4, by 0.30 eV an atom; and MoO2 after O3, by 1.54 eV an atom. The model keeps such atoms on top, for another dose to remove, so a real film may be less pure, or that solid. With O2 or O3 alone, all 12 checked published processes of Co, Cu, Ni and W gave oxides, which can't grow in these cycles, so the growth of metallic Mo is probably false. The precursor's carbon has no sink in the model's main runs, so any that stays shuts the face, and limits the growth by assumption. A lack of deposition by the precursor alone, or a window's upper end, is therefore no sign that it's stable. In the other limit, if its carbon can also become graphite with no barrier, which may be too easy, the precursor alone first goes on depositing at 225 °C in rev-vdW-DF2. Only bare C atoms and chains become graphite, so any other fragments can jam the face, and delay that by over 100 K. MoO3 leaves as fast as its vapour pressure in the model allows at 625 to 650 °C in rev-vdW-DF2; 350 to 375 °C in RPBE. That rate is an upper bound, and the pressure can be several powers of ten off, so any etching, onset or end of growth there is unsure. Up to 400 °C the film is etched as MoO3 in only some functionals (350 to 400 °C in RPBE), so that may be their error. At 350 °C that gas's vapour pressure is about 1e-16 Pa in rev-vdW-DF2, 1e-20 Pa in r²SCAN+rVV10, 1e-17 Pa in optB88-vdW and 1e-5 Pa in RPBE. Near or below the simulated amounts of N* and O*, DFT's layers rebuild the face or react, so their saturation is unsure, and a real face may go on reacting.", "rev-vdW-DF2": 75.0, "r²SCAN+rVV10": 25.0, "optB88-vdW": 50.0, "RPBE": 0.0}, {"member": "Mo(321)", "note": "With shared crowding, 0 K. The precursor's own deposition leaves 0 K of rev-vdW-DF2's window if its carbon can also become graphite with no barrier. At 375 °C rev-vdW-DF2 favours solid MoC after Mo(N(CH3)2)4, by 0.31 eV an atom; and MoO2 after O3, by 1.68 eV an atom. The model keeps such atoms on top, for another dose to remove, so a real film may be less pure, or that solid. With O2 or O3 alone, all 12 checked published processes of Co, Cu, Ni and W gave oxides, which can't grow in these cycles, so the growth of metallic Mo is probably false. In the model all sites are alike, and each fragment and top has the best place that was found, so on this face every site can act as the step's edge, and the terraces have no paths of their own. The precursor's carbon has no sink in the model's main runs, so any that stays shuts the face, and limits the growth by assumption. A lack of deposition by the precursor alone, or a window's upper end, is therefore no sign that it's stable. In the other limit, if its carbon can also become graphite with no barrier, which may be too easy, the precursor alone first goes on depositing at 300 °C in rev-vdW-DF2. Only bare C atoms and chains become graphite, so any other fragments can jam the face, and delay that by over 100 K. Near or below the simulated amounts of C* and O*, DFT's layers rebuild the face or react, so their saturation is unsure, and a real face may go on reacting.", "rev-vdW-DF2": 75.0, "r²SCAN+rVV10": 25.0, "optB88-vdW": 50.0, "RPBE": 0.0}], "agreement": {"margin": 25.0, "all methods but RPBE": {"on_each_member's_sign": {"agree": 0, "disagree": 0, "too_close_to_tell": 3}, "on_each_pair's_order": {"agree": 0, "disagree": 0, "too_close_to_tell": 3}}, "all methods": {"on_each_member's_sign": {"agree": 0, "disagree": 0, "too_close_to_tell": 3}, "on_each_pair's_order": {"agree": 0, "disagree": 0, "too_close_to_tell": 3}}, "r²SCAN+rVV10 against rev-vdW-DF2": {"on_each_member's_sign": {"agree": 0, "disagree": 0, "too_close_to_tell": 3}, "on_each_pair's_order": {"agree": 0, "disagree": 0, "too_close_to_tell": 3}, "mean_difference": -33.3, "mean_absolute_difference_as_percent_of_the_mean_size": 66.7, "mean_absolute_difference_in_changes_between_members_as_percent_of_their_mean_size": 66.7}, "optB88-vdW against rev-vdW-DF2": {"on_each_member's_sign": {"agree": 2, "disagree": 0, "too_close_to_tell": 1}, "on_each_pair's_order": {"agree": 2, "disagree": 0, "too_close_to_tell": 1}, "mean_difference": -16.7, "mean_absolute_difference_as_percent_of_the_mean_size": 33.3, "mean_absolute_difference_in_changes_between_members_as_percent_of_their_mean_size": 33.3}, "RPBE against rev-vdW-DF2": {"on_each_member's_sign": {"agree": 0, "disagree": 0, "too_close_to_tell": 3}, "on_each_pair's_order": {"agree": 0, "disagree": 0, "too_close_to_tell": 3}, "mean_difference": -50.0, "mean_absolute_difference_as_percent_of_the_mean_size": 100.0, "mean_absolute_difference_in_changes_between_members_as_percent_of_their_mean_size": 100.0}}}]}